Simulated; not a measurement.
{"material": "amorphous Mg₅₅Si₃₇Ta₈ oxynitride with 8% N", "family": "silicate, aluminate and oxynitride glasses", "design": {"Al": 0, "Mg": 55, "Sr": 0, "La": 0, "Y": 0, "Sc": 0, "Ta": 8, "Ti": 0, "nitrogen": 8}, "nominal_atomic_percent": {"Mg": 22.61, "Si": 15.21, "Ta": 3.29, "O": 54.18, "N": 4.71}, "method": "One small cell of this glass, which a learned potential quenched from the melt. r²SCAN in the DFT code relaxed the atoms without spin, in a cell whose volume the potential had set, and HSE06 was run on the result. A gap lies between a cell's highest filled and lowest empty levels at Γ, so tail and defect states count. The formation energy is from the elements' crystals and O₂ and N₂ molecules, with no correction. The quench is many orders of magnitude faster than any real melt's, and the glass has no hydrogen or pores, so a deposited film may be denser or lighter. This composition may crystallise, unmix or lose nitrogen when it is really melted.", "check_against_measurements": "None of these values has been checked against measurements.", "atoms_in_the_cell": {"Mg": 18, "N": 3, "O": 43, "Si": 11, "Ta": 3}, "shows_crystalline_order": false, "formation_energy_ev_per_atom": -2.792, "r2scan_gap_ev": 3.745, "hse06_gap_ev": 4.687, "relaxation": {"converged": true, "steps": 6, "energy_change_ev": -0.11, "largest_force_left_ev_per_angstrom": 0.053}, "structure_from_the_learned_potential": {"cubic_cell_side_angstrom": 9.855, "positions_angstrom": {"Mg": [[7.803, 0.755, 5.145], [1.135, 8.028, 6.662], [8.271, 3.654, 0.599], [0.872, 0.686, 2.176], [0.799, 7.977, 0.728], [9.735, 4.292, 6.004], [3.419, 2.719, 8.466], [6.304, 5.472, 6.973], [1.702, 1.267, 5.536], [0.731, 5.661, 3.148], [4.483, 5.824, 3.598], [5.895, 8.993, 3.622], [2.491, 5.641, 7.863], [3.092, 0.106, 0.713], [5.353, 5.24, 9.71], [6.717, 3.883, 4.378], [8.099, 8.486, 8.233], [8.248, 0.843, 0.89]], "N": [[4.432, 8.562, 9.774], [6.975, 1.196, 7.073], [1.05, 0.235, 0.063]], "O": [[8.906, 4.529, 8.717], [0.411, 7.629, 4.155], [2.437, 3.872, 2.267], [9.255, 9.188, 2.073], [6.337, 7.702, 1.86], [5.569, 0.227, 1.836], [7.808, 8.813, 4.235], [4.274, 1.809, 0.167], [4.987, 4.38, 5.227], [2.132, 8.652, 2.185], [9.653, 9.373, 7.297], [6.852, 2.317, 0.987], [2.938, 4.062, 6.877], [4.466, 2.049, 6.672], [9.532, 2.467, 6.77], [4.881, 9.175, 7.183], [1.466, 6.036, 1.296], [7.114, 5.303, 0.874], [5.697, 0.523, 4.922], [9.818, 4.087, 4.037], [2.996, 4.517, 9.469], [7.806, 6.693, 7.425], [7.666, 4.187, 6.13], [8.636, 6.713, 2.593], [4.404, 7.833, 3.929], [0.534, 5.932, 7.058], [7.193, 9.249, 9.77], [6.459, 5.568, 3.437], [9.415, 2.428, 1.878], [2.051, 1.541, 7.533], [3.005, 2.666, 4.599], [2.484, 6.113, 4.085], [0.353, 1.363, 4.1], [2.173, 9.201, 5.33], [8.753, 1.989, 9.142], [4.993, 6.507, 8.071], [4.838, 2.72, 2.65], [4.236, 5.611, 1.563], [2.713, 7.611, 7.788], [9.486, 7.243, 9.203], [6.205, 3.915, 8.336], [2.708, 1.246, 2.395], [7.79, 2.338, 3.964]], "Si": [[8.968, 8.188, 3.326], [5.855, 8.816, 0.716], [9.329, 2.612, 3.505], [3.223, 2.63, 2.945], [5.387, 1.848, 1.335], [3.899, 3.367, 5.823], [5.456, 0.699, 6.49], [4.26, 8.0, 8.194], [7.107, 6.255, 2.151], [2.763, 5.073, 1.148], [9.126, 6.05, 8.175]], "Ta": [[7.699, 2.874, 7.63], [0.431, 1.012, 8.324], [2.521, 8.017, 3.897]]}}, "structure_relaxed_by_dft": {"cubic_cell_side_angstrom": 9.855, "positions_angstrom": {"Mg": [[7.762, 0.763, 5.075], [1.142, 8.025, 6.707], [8.251, 3.672, 0.554], [0.871, 0.705, 2.178], [0.828, 7.962, 0.76], [9.703, 4.321, 5.993], [3.434, 2.716, 8.464], [6.38, 5.484, 7.048], [1.638, 1.252, 5.54], [0.736, 5.692, 3.166], [4.471, 5.812, 3.607], [5.877, 8.97, 3.593], [2.477, 5.62, 7.867], [3.111, 0.103, 0.741], [5.326, 5.216, 9.719], [6.722, 3.921, 4.398], [8.144, 8.489, 8.274], [8.237, 0.849, 0.911]], "N": [[4.417, 8.563, 9.77], [6.975, 1.189, 6.999], [1.088, 0.254, 0.077]], "O": [[8.95, 4.552, 8.739], [0.401, 7.631, 4.113], [2.437, 3.846, 2.27], [9.265, 9.202, 2.06], [6.315, 7.71, 1.849], [5.552, 0.221, 1.835], [7.793, 8.819, 4.196], [4.261, 1.803, 0.177], [4.956, 4.356, 5.175], [2.146, 8.621, 2.185], [9.677, 9.397, 7.319], [6.848, 2.314, 1.005], [2.957, 4.051, 6.882], [4.464, 2.038, 6.668], [9.546, 2.504, 6.763], [4.865, 9.166, 7.166], [1.474, 6.016, 1.31], [7.084, 5.306, 0.87], [5.663, 0.501, 4.891], [9.791, 4.113, 4.018], [3.015, 4.521, 9.479], [7.852, 6.712, 7.472], [7.664, 4.214, 6.135], [8.624, 6.722, 2.538], [4.397, 7.82, 3.938], [0.55, 5.947, 7.059], [7.184, 9.275, 9.762], [6.457, 5.609, 3.451], [9.418, 2.446, 1.867], [2.057, 1.528, 7.537], [2.976, 2.648, 4.604], [2.472, 6.133, 4.101], [0.316, 1.382, 4.092], [2.143, 9.184, 5.352], [8.741, 1.958, 9.131], [5.023, 6.505, 8.081], [4.829, 2.707, 2.648], [4.231, 5.598, 1.584], [2.723, 7.586, 7.797], [9.567, 7.271, 9.201], [6.256, 3.879, 8.356], [2.709, 1.21, 2.43], [7.775, 2.372, 3.948]], "Si": [[8.963, 8.186, 3.297], [5.846, 8.833, 0.7], [9.308, 2.637, 3.487], [3.222, 2.602, 2.952], [5.382, 1.842, 1.342], [3.888, 3.343, 5.812], [5.436, 0.679, 6.465], [4.268, 7.986, 8.194], [7.087, 6.273, 2.137], [2.768, 5.053, 1.163], [9.169, 6.061, 8.209]], "Ta": [[7.721, 2.831, 7.587], [0.457, 1.009, 8.352], [2.537, 8.026, 3.905]]}}, "run_times": ["a learned potential's quench at 7 K/ps in LAMMPS, 4 melts to a run, 4 runs (399 to 401 atoms): 4,792 to 4,815 s each on 4 vCPUs (AMD EPYC).", "a learned potential's quench of 6 small cells in LAMMPS (80 atoms): 246 s on 4 vCPUs (AMD EPYC).", "r²SCAN relaxation, 6 runs (78 to 81 atoms): 21 to 76 s each on 16 vCPUs (AMD EPYC).", "r²SCAN single point, 6 runs (78 to 81 atoms): 5 to 8 s each on 16 vCPUs (AMD EPYC).", "HSE06 single point, 6 runs (78 to 81 atoms): 26 to 54 s each on 16 vCPUs (AMD EPYC)."]}